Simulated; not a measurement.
{"formula": "Cu2Cr3AsS8", "space_group": "R-3m", "property": "magnetocrystalline anisotropy and orbital moments", "method": {"name": "r²SCAN with spin–orbit coupling, in the projected form, by second variation, summed by tetrahedra, without the spins' canting", "program": "dft", "known_error": "On 20 ferromagnetic metals in our tests, given their measured structures and orders, it had the measured easy direction for 16 and the anisotropy constant within a factor of two for 10, but another order can reverse its sign. r²SCAN has no unique form for spins that can tilt. On 60 random magnets with small cells, in the DFT code but with smearing, older PAW data and coarser k-meshes, the spin–orbit part in its multicollinear form, which we trust less, differed from the projected form's by a median of 21%, and had the other sign for 6."}, "notes": ["These values belong to the calculated collinear order, which may well not be the real one, and another order would have others.", "The anisotropy is for 0 K, and includes the dipolar energy. We haven't tested the orbital moments against measurements.", "An element's sites are numbered as they come in the structure.", "The remaining notes are on the crystal's structure and ground state.", "Without a U, r²SCAN can turn an insulating sulfide or selenide with moments into a metal, as r²SCAN did GaV₄S₈ in our tests, though most such metals had no gap in HSE06 either.", "r²SCAN can give a metal moments that are too large, or that the real one lacks, and can choose the wrong order."], "caution": "The crystal's structure or ground state is in some doubt; see the notes after the results.", "values": {"anisotropy_constant_MJ_per_m3": -0.1, "anisotropy_energy_meV_per_magnetic_atom": -0.051, "easy_plane_at_right_angles_to": "c", "direction_is_clear_of_the_k_point_error": true, "field_that_turns_it_out_of_the_plane_T": 0.68, "spin_magnetisation_T": 0.38, "orbital_moments_μB": {"spins along c": {"Cu": 0.012, "Cr": -0.016}, "spins along a": {"Cu": 0.01, "Cr": -0.017}}}, "structure": {"cell": {"a": 6.96, "c": 17.375}, "sites": [["Cu", "6c", 0, 0, 0.3712], ["Cr", "9d", 0.5, 0, 0.5], ["As", "3a", 0, 0, 0], ["S", "6c", 0, 0, 0.2415], ["S", "18h", 0.1588, 0.8412, 0.088]], "relaxed_in": "r²SCAN", "starting_structure": "a guess, made by putting other elements into another crystal's structure, and relaxing or resizing it with learned potentials"}, "ground_state": {"method": "r²SCAN", "program": "dft", "energy_above_hull_meV_per_atom": 0, "magnetic_order": "ferromagnetic", "kind_of_order_is_decided_in_this_method": false}, "notes_on_the_results": {"notes": ["Spin–orbit coupling is added to the collinear state by second variation. In r²SCAN the spin moments within atomic spheres are Cu −0.11, Cr 2.65, S1 −0.08, S2 −0.09 μB.", "The spins lie in the plane at right angles to c. Along c they cost 0.051 meV per magnetic atom more, so K = −0.102 MJ/m³, to within about 0.003 from the k-points and how they are summed.", "In meV per magnetic atom, the energy along a less that along c is made of −0.0237 from spin–orbit coupling in second variation with smearing, +0.0000 from removing the smearing and −0.0277 from the dipolar fields between the atoms (without a sample's shape). Half the change in each element's spin–orbit energy is Cu +0.0054, Cr −0.0143, As +0.0004, S −0.0155. That splits what two elements cause together equally between them, and would add up to the first part if second order were exact.", "Orbital moments are means over a site's atoms, projected on orthogonalised (Löwdin) atomic orbitals, in second variation, and positive where parallel to the atom's spin.", "As a magnet it has no easy axis, and so no magnetic hardness.", "The dipolar part is summed over the spin density of the run without spin–orbit coupling. It leaves out each atom's field on itself, taking an atom to be all the points that lie nearest to it. With touching spheres as the atoms, it would be −0.0269 meV per magnetic atom, in place of −0.0277.", "In its projected form, r²SCAN sees the spin density only along the direction that is being tested, so a tilt of the spins away from that direction has no exchange field. Symmetry lets the spins cant when they lie along some of these directions. The projected form leaves out the energy of that canting, which can exceed the whole anisotropy, and reverse its sign.", "The finest k-mesh has 1,568 points. The directions' energies are summed on it by tetrahedra, which have no smearing but converge more slowly with the k-mesh. The density, the spin and orbital moments and the elements' shares have a Gaussian smearing of 0.1 eV. The PAW data and the cutoff, of 528 eV, are the defaults of the DFT code.", "The remaining notes are on the crystal's structure and ground state.", "The magnetic order is undecided, since the lowest states are too close to rank with confidence."]}, "run_times": {"this_property": ["r²SCAN single point (14 atoms, 196 k-points, spin-polarised): 30 s on 4 vCPUs (Intel Xeon).", "NumPy and SciPy, dipolar sum over the spin density: 13 s on 4 vCPUs (Intel Xeon).", "r²SCAN single point with force-theorem magnetic anisotropy, continued from the converged state (14 atoms, 196 k-points, 1,568-point k-mesh for the non-self-consistent bands, spin-polarised): 4.2 min on 4 vCPUs (Intel Xeon).", "Together these used 20 vCPU-minutes."]}}